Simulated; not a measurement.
{"property": "nucleation of a metal on a surface: a small cluster, flat against heaped", "metal": "Rh", "atoms": 2, "substrate": "monolayer WS₂", "series": ["Rh clusters on monolayer WS₂, by the number of atoms", "Clusters of 2 atoms on monolayer WS₂, by the metal", "Clusters of 2 Rh atoms, by the substrate"], "slab": "It's one free-standing layer. Its cell has 48 atoms.", "method": "Plane-wave PAW DFT, with a dipole correction, a 2×2 k-mesh and 0.03 eV of Gaussian smearing, from which the energies are extrapolated to none. r²SCAN+rVV10 (cutoff 450 eV) chose the structures. PBEsol (420 eV) and rev-vdW-DF2 (420 eV) relaxed those again wherever they give a value, with no wider search. Each of these has its own lattice constant. HSE06+D3(BJ) (420 eV) gives single points on r²SCAN+rVV10's structures. In the DFT code each final energy had a search for lower electronic states with collinear spins, which doesn't try every magnetic order. There is no spin–orbit, zero-point or thermal term, and no vibrations were calculated. The free atom is in each method's lowest state, which needn't be the real atom's.", "search": "The learned potentials PET-MAD-S v1.6.0 and PET-OMat-S v1.0.0 (with D3) and a third one relaxed 350 random, grown and altered starts, and any that split or came within 4.3 Å of its periodic image was dropped. r²SCAN+rVV10 at 450 eV on a 1×1 k-mesh shifted off Γ began to relax 12 of their low structures, and went on with 4, of which 3 had the full settings. A potential also chose some of the relaxations' steps, but every structure here ends on DFT's own forces (at most 0.06 eV/Å, or 0.08 in the other relaxed methods).", "definitions": "A cluster is heaped if an atom sits on top of others, or stands over 1.2 Å above one and clearly further from the slab, so an upright one counts. Any other is called flat, and can be tilted, puckered or even three-dimensional. Either may be a saddle. One under which a bond of the slab has parted counts apart, as reacted. Reactions, alloying and defects weren't searched for. But for their difference, the energies are of the lower of flat and heaped, and a positive binding is a gain.", "known_errors": "This method missed our own marks against measurements. In r²SCAN+rVV10, dimers' binding on metals had a median error of 47% (0.09 eV; always guessing the measured median gives 34%), too strong in 6 of 14, with the right sign in 10 of 11 changes over 0.1 eV. Lone atoms' binding, nearly all on metals, had a median error of 26% (0.53 eV; always guessing the measured median gives 15%), too strong in 21 of 26, with the right sign in 48 of 62 changes over 0.1 eV. Whether the flat cluster of six is the lower gave the observed wetting in 50 of 59 pairs, and wrongly said 'wets' in 9 and 'does not wet' in 0, while guessing that metals alone are wetted gets 50. No nitride, silica or passivated face was among these. A search of twice the effort from another seed, on 25 random pairs of this sort, ended over 0.1 eV lower for 8 of 129 structures and as much higher for 1 (by at most 1.2 eV, or 11% of that one's binding against free atoms). It found 6 forms that the first hadn't, and missed 3. With a denser mesh (and a metal one layer thicker) or a wider sheet, the binding per atom of 12 clusters of four against free atoms moved by at most 0.09 eV (2%). Heaped less flat moved by at most 0.11 eV (10% of its mean size), but for one case whose new search missed the lowest heap, by 2.0 eV.", "energies_eV": {"heaped less flat, for the whole cluster (positive if flat is lower)": {"r²SCAN+rVV10": 1.51, "PBEsol": 1.9, "rev-vdW-DF2": 1.48, "HSE06+D3(BJ)": 1.39}, "binding per atom, against lone adatoms": {"r²SCAN+rVV10": 0.35, "PBEsol": 0.4, "rev-vdW-DF2": 0.37, "HSE06+D3(BJ)": 0.25}, "binding of the last atom, against a lone adatom": {"r²SCAN+rVV10": 0.69, "PBEsol": 0.79, "rev-vdW-DF2": 0.74, "HSE06+D3(BJ)": 0.51}, "energy per atom over the bulk metal": {"r²SCAN+rVV10": 2.77, "PBEsol": 2.71, "rev-vdW-DF2": 2.75}, "binding per atom, against free atoms": {"r²SCAN+rVV10": 3.02, "PBEsol": 3.96, "rev-vdW-DF2": 3.36, "HSE06+D3(BJ)": 2.72}}, "agreement_on_the_sign": {"heaped less flat, for the whole cluster (positive if flat is lower)": "all 4 methods agree", "binding per atom, against lone adatoms": "all 4 methods agree"}, "reacted_over_the_lowest_intact_in_r²SCAN+rVV10_eV": -0.01, "structures_in_r²SCAN+rVV10": {"surface_cell_ang": [[12.68, 0.0], [6.34, 10.98]], "flat": {"shape": "a line", "raised_atoms": 0, "distances_between_neighbours_ang": [2.88], "each_atom's_nearest_in_the_slab_ang": ["S 2.18, S 2.27, S 2.35", "S 2.18, S 2.27, S 2.35"], "heights_over_the_clean_slab's_highest_atom_but_H_ang": [1.25, 1.25], "largest_move_of_a_slab_atom_but_H_ang": 0.13, "bader_charge_e": 0.34, "atoms'_Hirshfeld_moments_muB": [0.7, 0.7], "moment_of_the_cell_muB": 2.0, "highest_filled_and_lowest_empty_level_on_the_mesh_from_the_vacuum_eV": [-4.93, -4.49], "binding_within_the_cluster_lifted_off_and_frozen_eV": 1.6, "binding_of_that_frozen_cluster_to_the_slab_eV": 4.43, "distance_to_its_periodic_image_ang": 9.8, "atoms_from_its_middle_ang": ["Rh 0.72 -1.25 0.00", "Rh -0.72 1.25 0.00"], "nearest_slab_atoms_ang": ["S -0.91 -0.52 -1.26", "S 0.87 2.33 -1.19", "S 2.46 -0.41 -1.19", "S 0.79 -3.26 -1.21", "S -2.43 2.32 -1.21", "W 0.79 -1.39 -2.79", "W -0.81 1.38 -2.79"]}, "heaped": {"shape": "a line", "raised_atoms": 1, "distances_between_neighbours_ang": [2.4], "each_atom's_nearest_in_the_slab_ang": ["S 3.57", "S 2.26, S 2.29, S 2.32"], "heights_over_the_clean_slab's_highest_atom_but_H_ang": [3.46, 1.29], "largest_move_of_a_slab_atom_but_H_ang": 0.12, "bader_charge_e": 0.24, "atoms'_Hirshfeld_moments_muB": [2.5, 0.9], "moment_of_the_cell_muB": 4.0, "highest_filled_and_lowest_empty_level_on_the_mesh_from_the_vacuum_eV": [-4.74, -4.26], "binding_within_the_cluster_lifted_off_and_frozen_eV": 2.3, "binding_of_that_frozen_cluster_to_the_slab_eV": 2.23, "distance_to_its_periodic_image_ang": 11.9, "atoms_from_its_middle_ang": ["Rh 0.21 -0.47 1.08", "Rh -0.21 0.47 -1.08"], "nearest_slab_atoms_ang": ["S -0.24 -1.41 -2.33", "S 1.43 1.51 -2.30", "S -1.90 1.50 -2.30", "W -0.24 0.52 -3.88"]}, "reacted": {"shape": "a line", "distances_between_neighbours_ang": [2.5], "each_atom's_nearest_in_the_slab_ang": ["S 2.17, S 2.26, S 2.41", "S 2.17, S 2.26, S 2.41"], "heights_over_the_clean_slab's_highest_atom_but_H_ang": [0.75, 0.76], "slab_bonds_parted": {"S–W": 3}, "largest_move_of_a_slab_atom_but_H_ang": 2.13, "bader_charge_e": 0.18, "atoms'_Hirshfeld_moments_muB": [0.0, 0.0], "moment_of_the_cell_muB": 0.0, "highest_filled_and_lowest_empty_level_on_the_mesh_from_the_vacuum_eV": [-5.16, -4.53], "distance_to_its_periodic_image_ang": 10.2, "atoms_from_its_middle_ang": ["Rh -0.63 -1.08 0.00", "Rh 0.63 1.08 0.00"], "nearest_slab_atoms_ang": ["S -1.08 0.62 1.26", "S 1.19 3.12 -0.78", "S -2.11 -2.60 -0.78", "S 2.77 0.23 -0.71", "S 1.18 -2.52 -0.71", "W -2.06 -0.74 -2.30", "W -0.39 2.14 -2.29", "W 1.18 -0.68 -2.27", "W 2.71 2.09 -2.34", "W -0.46 -3.40 -2.34", "S -3.64 0.24 -0.79", "S -2.03 3.03 -0.79"]}}, "states_in_HSE06+D3(BJ)": {"flat": {"moment_of_the_cell_muB": 2.0, "highest_filled_and_lowest_empty_level_on_the_mesh_from_the_vacuum_eV": [-5.2, -4.11]}, "heaped": {"moment_of_the_cell_muB": 4.0, "highest_filled_and_lowest_empty_level_on_the_mesh_from_the_vacuum_eV": [-4.84, -3.87]}, "clean slab": {"band_edges_from_the_vacuum_on_a_3x3_mesh_through_Gamma_eV": [-6.12, -3.79]}, "D3's_part_of_heaped_less_flat_which_can_jump_with_coordination_eV": 0.28}, "lone_adatom": {"binding_against_the_free_atom_eV": {"r²SCAN+rVV10": 2.67, "PBEsol": 3.57, "rev-vdW-DF2": 2.99, "HSE06+D3(BJ)": 2.47}, "in_r²SCAN+rVV10": {"each_atom's_nearest_in_the_slab_ang": ["S 2.25, S 2.25, S 2.27"], "heights_over_the_clean_slab's_highest_atom_but_H_ang": [1.22], "largest_move_of_a_slab_atom_but_H_ang": 0.14, "bader_charge_e": 0.25, "atoms'_Hirshfeld_moments_muB": [0.7], "moment_of_the_cell_muB": 1.0, "highest_filled_and_lowest_empty_level_on_the_mesh_from_the_vacuum_eV": [-5.06, -4.7]}}, "free_atom's_unpaired_electrons": {"r²SCAN+rVV10": 3.0, "PBEsol": 3.0, "rev-vdW-DF2": 3.0, "HSE06+D3(BJ)": 3.0}, "bulk_metal_cohesive_energy_eV": {"r²SCAN+rVV10": 5.79, "PBEsol": 6.68, "rev-vdW-DF2": 6.11}, "clean_slab_in_r²SCAN+rVV10": {"band_edges_from_the_vacuum_on_a_3x3_mesh_through_Gamma_eV": [-5.95, -3.98]}, "run_times": ["relaxations with a learned potential, and not DFT, 6 runs (49 to 50 atoms): 1 to 10 s each on one shared H100.", "search for a cluster's structures on the learned potential PET-MAD-S v1.6.0, 2 runs (49 to 50 atoms): 134 to 244 s each on 8 vCPUs (AMD EPYC).", "search for a cluster's structures on the learned potential PET-OMat-S v1.0.0, 2 runs (49 to 50 atoms): 90 to 207 s each on 8 vCPUs (AMD EPYC).", "r²SCAN+rVV10 points of a first look at a cluster, in the DFT code, 9 runs (49 to 50 atoms): 79 to 239 s each on 8 vCPUs (AMD EPYC, Intel Xeon).", "r²SCAN+rVV10 points of a first look at a cluster (first steps chosen on PET-MAD-S v1.6.0, corrected to them), in the DFT code, 4 runs (49 to 50 atoms): 105 to 224 s each on 8 vCPUs (AMD EPYC, Intel Xeon).", "r²SCAN+rVV10 points of a first look at a cluster (first steps chosen on PET-OMat-S v1.0.0, corrected to them), in the DFT code, 6 runs (49 to 50 atoms): 88 to 323 s each on 8 vCPUs (AMD EPYC, Intel Xeon).", "r²SCAN+rVV10 points that relax a cluster, in the DFT code (50 atoms): 48 s on 8 vCPUs (AMD EPYC).", "r²SCAN+rVV10 points that relax a cluster (first steps chosen on PET-OMat-S v1.0.0, corrected to them), in the DFT code, 3 runs (50 atoms): 72 to 423 s each on 8 vCPUs (AMD EPYC, Intel Xeon).", "r²SCAN+rVV10 points that relax a cluster, with the search for lower states, in the DFT code (50 atoms): 169 s on 16 vCPUs (AMD EPYC).", "r²SCAN+rVV10 points that relax a cluster, with the search for lower states (first steps chosen on PET-OMat-S v1.0.0, corrected to them), in the DFT code, 2 runs (50 atoms): 255 to 1,043 s each on 16 vCPUs (Intel Xeon).", "PBEsol points that relax a cluster, with the search for lower states, in the DFT code (50 atoms): 124 s on 16 vCPUs (Intel Xeon).", "rev-vdW-DF2 points that relax a cluster, with the search for lower states, in the DFT code (50 atoms): 198 s on 16 vCPUs (Intel Xeon).", "HSE06+D3(BJ) single point of a cluster on its slab, with the search for lower states, in the DFT code, 3 runs (49 to 50 atoms): 30 to 89 s each on one H200.", "r²SCAN+rVV10 single points of a cluster lifted off its slab, with the search for lower states, in the DFT code, 2 runs (2 atoms): 357 to 358 s each on 8 vCPUs (AMD EPYC, Intel Xeon).", "PBEsol points that relax a cluster, with the search for lower states (first steps chosen on PET-OMat-S v1.0.0, corrected to them), in the DFT code (50 atoms): 218 s on 16 vCPUs (AMD EPYC).", "rev-vdW-DF2 points that relax a cluster, with the search for lower states (first steps chosen on PET-OMat-S v1.0.0, corrected to them), in the DFT code (50 atoms): 387 s on 16 vCPUs (Intel Xeon).", "r²SCAN+rVV10 scan of a sheet's lattice constant in the DFT code (3 atoms): 13 s on 8 vCPUs (AMD EPYC).", "r²SCAN+rVV10 relaxation of a clean slab (48 atoms): 75 s on 16 vCPUs (AMD EPYC).", "test of whether clusters break a slab's bonds, on the learned potential PET-MAD-S v1.6.0 (52 atoms): 184 s on 4 vCPUs (AMD EPYC).", "test of whether clusters break a slab's bonds, on the learned potential PET-OMat-S v1.0.0 (52 atoms): 119 s on 4 vCPUs (AMD EPYC).", "drawing of a cluster's random starts, 14 runs (49 to 54 atoms): 1 to 6 s each on 4 vCPUs (AMD EPYC, Intel Xeon).", "r²SCAN+rVV10 points that relax a cluster, with the search for lower states (first steps chosen on PET-MAD-S v1.6.0, corrected to them), in the DFT code (49 atoms): 231 s on 16 vCPUs (Intel Xeon).", "PBEsol scan of a sheet's lattice constant in the DFT code (3 atoms): 12 s on 8 vCPUs (AMD EPYC).", "PBEsol relaxation of a clean slab, 2 runs (48 atoms): 8 to 68 s each on 16 vCPUs (AMD EPYC).", "PBEsol points that relax a cluster, with the search for lower states (first steps chosen on PET-MAD-S v1.6.0, corrected to them), in the DFT code (49 atoms): 101 s on 16 vCPUs (Intel Xeon).", "rev-vdW-DF2 scan of a sheet's lattice constant in the DFT code (3 atoms): 23 s on 8 vCPUs (AMD EPYC).", "rev-vdW-DF2 relaxation of a clean slab, 2 runs (48 atoms): 11 to 86 s each on 16 vCPUs (AMD EPYC, Intel Xeon).", "rev-vdW-DF2 points that relax a cluster, with the search for lower states (first steps chosen on PET-MAD-S v1.6.0, corrected to them), in the DFT code (49 atoms): 161 s on 16 vCPUs (Intel Xeon).", "r²SCAN+rVV10 single point of a clean slab, with the search for lower states, in the DFT code (48 atoms): 66 s on 16 vCPUs (AMD EPYC).", "r²SCAN+rVV10 states of a free atom in the DFT code (1 atoms): 35 s on 8 vCPUs (AMD EPYC).", "r²SCAN+rVV10 relaxation of a bulk metal in the DFT code (1 atoms): 9 s on 8 vCPUs (AMD EPYC).", "r²SCAN+rVV10 single point of a clean slab, for its band edges, in the DFT code (48 atoms): 8 s on one H200.", "PBEsol single point of a clean slab, with the search for lower states, in the DFT code (48 atoms): 32 s on 16 vCPUs (AMD EPYC).", "PBEsol states of a free atom in the DFT code (1 atoms): 15 s on 8 vCPUs (AMD EPYC).", "PBEsol relaxation of a bulk metal in the DFT code (1 atoms): 8 s on 8 vCPUs (AMD EPYC).", "rev-vdW-DF2 single point of a clean slab, with the search for lower states, in the DFT code (48 atoms): 40 s on 16 vCPUs (AMD EPYC).", "rev-vdW-DF2 states of a free atom in the DFT code (1 atoms): 26 s on 8 vCPUs (AMD EPYC).", "rev-vdW-DF2 relaxation of a bulk metal in the DFT code (1 atoms): 8 s on 8 vCPUs (AMD EPYC).", "HSE06+D3(BJ) single point of a clean slab, with the search for lower states, in the DFT code (48 atoms): 23 s on one H200.", "HSE06+D3(BJ) states of a free atom in the DFT code (1 atoms): 34 s on 8 vCPUs (AMD EPYC).", "HSE06+D3(BJ) single point of a clean slab, for its band edges, in the DFT code (48 atoms): 8 s on one H200."]}